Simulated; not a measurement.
{"series": "Adsorption of BF3 on β-Ga₂O₃(010)", "what_changes": "how the surface is ended", "about": "These values are gathered from the members' own records, and the series may have further members that aren't given here. A pair of members is compared in the methods that have both. The methods disagree on it if two put it in opposite orders, each by more than any stated margin, and it's otherwise too close to tell if one is within that margin. Signs are counted likewise. A percentage is null where the mean size is within the margin. Agreement between methods doesn't show that they're right.", "quantities": [{"quantity": "adsorption energy, in eV", "methods_and_checks": ["Plane-wave PAW DFT, with one adsorbate in a periodic slab's cell. A learned potential proposed the poses, r²SCAN+rVV10 relaxed the best, and the other functionals took its lowest structure, which they relaxed again on metals and left as it was elsewhere, so another form may be lower in them. Each value is for the lowest structure found in which the adsorbate stays whole, counted from the clean slab and the free adsorbate, and is negative for binding. A member that reacted in every start, or in effect in its lowest structure, is missing. Reactions weren't searched for and no barrier was calculated, so a member with no remark on a lower product may be only metastable too. Members can also differ in their cell, as each one's coverage shows, and unlike surfaces in their slab's thickness and in how fully they're ended."], "members": [{"member": "bare β-Ga₂O₃(010)", "note": "0.7 per nm²; B bonded to the surface's O at 1.44 Å; counted from a metastable form of the clean slab; its class is unchecked against measurements", "r²SCAN+rVV10": -2.54, "rev-vdW-DF2": -2.06, "RPBE-D3": -1.72, "HSE06-D3": -2.38, "ωB97M-V": -2.53}, {"member": "fluorinated β-Ga₂O₃(010), with 2.9 terminal F and 8.7 bridging F per nm²", "note": "0.7 per nm²; B bonded to the surface's F at 1.54 Å; counted from a metastable form of the clean slab; its class is unchecked against measurements", "r²SCAN+rVV10": -1.24, "rev-vdW-DF2": -0.86, "RPBE-D3": -0.53, "HSE06-D3": -1.0, "ωB97M-V": -1.16}, {"member": "hydroxylated β-Ga₂O₃(010), with 5.8 terminal OH and 5.8 bridging OH per nm²", "note": "0.7 per nm²; B bonded to the surface's O at 1.45 Å, hydrogen-bonded, with 1 O–H bond of the slab opened; counted from a metastable form of the clean slab; its class is unchecked against measurements", "r²SCAN+rVV10": -1.67, "rev-vdW-DF2": -1.33, "RPBE-D3": -1.0, "HSE06-D3": -1.45, "ωB97M-V": -1.62}], "agreement": {"margin": 0.05, "all methods": {"on_each_member's_sign": {"agree": 3, "disagree": 0}, "on_each_pair's_order": {"agree": 3, "disagree": 0}}, "rev-vdW-DF2 against r²SCAN+rVV10": {"on_each_member's_sign": {"agree": 3, "disagree": 0}, "on_each_pair's_order": {"agree": 3, "disagree": 0}, "mean_difference": 0.4, "mean_absolute_difference_as_percent_of_the_mean_size": 22.0, "mean_absolute_difference_in_changes_between_members_as_percent_of_their_mean_size": 10.8}, "RPBE-D3 against r²SCAN+rVV10": {"on_each_member's_sign": {"agree": 3, "disagree": 0}, "on_each_pair's_order": {"agree": 3, "disagree": 0}, "mean_difference": 0.733, "mean_absolute_difference_as_percent_of_the_mean_size": 40.4, "mean_absolute_difference_in_changes_between_members_as_percent_of_their_mean_size": 11.5}, "HSE06-D3 against r²SCAN+rVV10": {"on_each_member's_sign": {"agree": 3, "disagree": 0}, "on_each_pair's_order": {"agree": 3, "disagree": 0}, "mean_difference": 0.207, "mean_absolute_difference_as_percent_of_the_mean_size": 11.4, "mean_absolute_difference_in_changes_between_members_as_percent_of_their_mean_size": 6.2}, "ωB97M-V against r²SCAN+rVV10": {"on_each_member's_sign": {"agree": 3, "disagree": 0}, "on_each_pair's_order": {"agree": 3, "disagree": 0}, "mean_difference": 0.0467, "mean_absolute_difference_as_percent_of_the_mean_size": 2.6, "mean_absolute_difference_in_changes_between_members_as_percent_of_their_mean_size": 5.4}}}]}